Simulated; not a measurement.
{"material": "amorphous Si₇₄La₂₆ oxide", "family": "silicate, aluminate and oxynitride glasses", "design": {"Al": 0, "Mg": 0, "Sr": 0, "La": 26, "Y": 0, "Sc": 0, "Ta": 0, "Ti": 0, "nitrogen": 0}, "nominal_atomic_percent": {"Si": 25.78, "La": 9.06, "O": 65.16}, "method": "One small cell of this glass, which a learned potential quenched from the melt. r²SCAN in the DFT code relaxed the atoms without spin, in a cell whose volume the potential had set, and HSE06 was run on the result. A gap lies between a cell's highest filled and lowest empty levels at Γ, so tail and defect states count. The formation energy is from the elements' crystals and O₂ and N₂ molecules, with no correction. The quench is many orders of magnitude faster than any real melt's, and the glass has no hydrogen or pores, so a deposited film may be denser or lighter. This composition may crystallise or unmix when it is really melted.", "check_against_measurements": "None of these values has been checked against measurements.", "atoms_in_the_cell": {"La": 6, "O": 51, "Si": 21}, "shows_crystalline_order": false, "formation_energy_ev_per_atom": -3.123, "r2scan_gap_ev": 4.908, "hse06_gap_ev": 6.272, "relaxation": {"converged": true, "steps": 17, "energy_change_ev": -0.255, "largest_force_left_ev_per_angstrom": 0.051}, "structure_from_the_learned_potential": {"cubic_cell_side_angstrom": 10.534, "positions_angstrom": {"La": [[2.445, 4.593, 1.907], [1.523, 4.629, 5.375], [9.922, 6.736, 7.674], [2.887, 4.834, 8.846], [3.046, 8.746, 8.057], [6.901, 3.908, 9.804]], "O": [[6.166, 7.428, 10.474], [1.85, 6.38, 3.729], [7.163, 9.839, 0.589], [6.447, 6.345, 6.53], [8.665, 2.734, 10.463], [3.539, 3.919, 3.848], [2.472, 2.989, 7.032], [0.993, 0.563, 3.966], [0.727, 8.518, 2.619], [10.215, 4.325, 1.356], [5.301, 9.742, 9.302], [4.376, 7.126, 1.824], [9.71, 6.897, 1.266], [2.331, 3.035, 10.374], [1.3, 8.708, 5.15], [8.073, 2.608, 4.925], [1.047, 3.223, 3.531], [3.986, 7.404, 6.562], [2.242, 1.526, 1.913], [5.801, 2.533, 3.505], [3.26, 8.7, 3.467], [3.677, 7.177, 9.674], [2.322, 0.3, 6.28], [4.682, 5.075, 0.312], [5.511, 4.203, 5.46], [9.724, 4.653, 5.882], [10.294, 0.075, 6.197], [7.543, 0.702, 2.967], [8.768, 8.205, 6.464], [1.476, 5.902, 7.351], [9.875, 0.372, 8.803], [9.248, 5.527, 9.605], [10.17, 1.71, 1.95], [7.518, 4.039, 7.168], [8.58, 8.885, 2.537], [9.444, 2.346, 7.137], [4.032, 1.01, 0.121], [1.621, 0.334, 10.081], [8.057, 3.239, 2.403], [3.939, 0.878, 8.008], [7.886, 0.164, 7.076], [7.586, 8.647, 8.694], [5.372, 7.298, 4.31], [0.805, 8.717, 8.725], [6.099, 1.902, 9.265], [4.265, 1.875, 5.495], [1.285, 5.752, 0.028], [5.194, 4.598, 8.105], [6.157, 8.895, 6.371], [10.116, 9.404, 0.453], [5.826, 9.246, 2.702]], "Si": [[9.293, 2.954, 1.366], [6.585, 8.915, 9.932], [9.924, 8.43, 1.729], [7.606, 9.096, 7.092], [4.941, 0.841, 9.327], [9.375, 0.754, 7.328], [0.311, 9.955, 9.669], [10.23, 5.648, 0.357], [6.097, 4.797, 6.808], [2.495, 1.499, 0.303], [4.736, 3.13, 4.55], [3.233, 1.614, 6.713], [5.447, 7.49, 5.921], [4.725, 6.705, 0.279], [0.958, 1.758, 2.898], [8.718, 3.436, 6.184], [1.07, 10.314, 5.353], [1.793, 8.003, 3.722], [7.279, 9.816, 2.227], [4.725, 8.119, 3.073], [7.385, 2.233, 3.487]]}}, "structure_relaxed_by_dft": {"cubic_cell_side_angstrom": 10.534, "positions_angstrom": {"La": [[2.669, 4.784, 2.018], [1.791, 4.875, 5.46], [9.875, 6.645, 7.793], [3.002, 4.751, 8.956], [2.881, 8.346, 7.732], [7.051, 3.882, 9.961]], "O": [[6.133, 7.548, 0.011], [1.894, 6.576, 3.699], [7.251, 9.923, 0.503], [6.302, 5.904, 5.967], [8.937, 2.76, 10.448], [3.838, 4.272, 4.127], [2.581, 3.131, 7.082], [0.99, 0.775, 4.19], [0.711, 8.772, 2.74], [10.205, 4.434, 1.536], [5.386, 9.808, 9.199], [4.184, 7.348, 1.683], [9.885, 7.001, 1.378], [2.44, 3.079, 0.063], [1.474, 8.825, 5.228], [8.15, 2.807, 4.77], [1.453, 3.309, 3.481], [3.83, 6.902, 6.193], [2.143, 1.252, 1.897], [5.777, 2.576, 3.554], [3.293, 8.905, 3.448], [3.727, 7.145, 9.509], [2.097, 0.415, 6.583], [4.671, 5.191, 0.403], [5.504, 3.402, 6.025], [10.001, 4.486, 6.017], [10.127, 10.324, 6.171], [7.534, 0.793, 2.909], [8.565, 7.867, 6.433], [1.597, 6.14, 7.5], [9.585, 0.184, 8.738], [9.299, 5.592, 9.787], [10.16, 1.883, 2.217], [7.719, 4.12, 7.18], [8.58, 8.98, 2.512], [9.266, 2.099, 7.001], [3.849, 0.84, 10.487], [1.353, 0.615, 9.928], [7.911, 3.28, 2.194], [4.149, 1.07, 7.839], [7.681, 10.416, 6.912], [7.566, 8.503, 8.678], [5.361, 7.356, 4.065], [0.785, 8.753, 8.711], [6.031, 1.961, 9.505], [3.807, 1.766, 5.192], [1.383, 5.738, 0.143], [5.447, 4.772, 8.28], [5.928, 8.457, 6.48], [10.162, 9.472, 0.458], [5.827, 9.362, 2.556]], "Si": [[9.364, 3.038, 1.41], [6.602, 8.972, 9.896], [9.969, 8.555, 1.768], [7.435, 8.799, 7.043], [4.917, 0.861, 9.268], [9.148, 0.517, 7.229], [0.231, 10.009, 9.593], [10.332, 5.706, 0.5], [6.17, 4.583, 6.869], [2.402, 1.476, 0.304], [4.702, 3.038, 4.671], [3.17, 1.673, 6.696], [5.325, 7.15, 5.665], [4.698, 6.81, 0.22], [1.071, 1.833, 2.974], [8.825, 3.4, 6.153], [1.021, 10.39, 5.487], [1.848, 8.188, 3.73], [7.304, 9.915, 2.143], [4.692, 8.279, 2.93], [7.367, 2.336, 3.412]]}}, "run_times": ["a learned potential's quench at 7 K/ps in LAMMPS, 4 melts to a run, 4 runs (399 atoms): 2,547 to 3,945 s each on 4 vCPUs (AMD EPYC, Intel Xeon).", "a learned potential's quench of 6 small cells in LAMMPS (83 atoms): 180 s on 4 vCPUs (AMD EPYC).", "r²SCAN relaxation, 6 runs (78 to 83 atoms): 51 to 216 s each on 16 vCPUs (Intel Xeon).", "r²SCAN single point, 6 runs (78 to 83 atoms): 8 to 17 s each on 16 vCPUs (Intel Xeon).", "HSE06 single point, 6 runs (78 to 83 atoms): 18 to 41 s each on 16 vCPUs (Intel Xeon)."]}